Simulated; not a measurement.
{"material": "P-3c1 Mg₄Ta₂O₉(0001) on P2₁/c La₂SiO₅(010)", "family": "junctions of semiconductors and insulators", "design": {"substrate": "La2SiO5", "film": "Mg4Ta2O9", "fit": 1}, "method": "One abrupt interface between two stoichiometric slabs in vacuum, at 0 K, with the film strained to the substrate. Indices are on the axes of each space group's standard setting. Each crystal was relaxed beforehand in r²SCAN+rVV10 in VASP. The learned potential PET-MAD ranked its faces and endings, and with D3 chose the arrangement, and but for magnetic metals and some other magnets set the film's thinning and inner displacements and each slab's far face, which DFT holds as they are. r²SCAN+rVV10 in our DFT code (PAW, 480 eV, dipole correction) relaxed up to 6 Å on each side of the interface, and the same atoms of each slab alone, for up to three pairs of endings. The values are those of the pair with the highest work of separation less the cost of its two cuts, which is the potential's less what the bare slabs gain in DFT. Band edges are those of the unstrained bulk crystals in HSE06, plus any spin–orbit shift from r²SCAN in VASP, lined up by the atoms' potentials in each slab's middle, and followed to the interface along any field there.", "check_against_measurements": {"summary": "The valence offsets were compared with published measurements on 103 pairs, whatever face was measured, and the conduction offsets on 40, many of them derived from measured gaps. They were 0.91 and 0.93 eV off (root mean square). Half of the valence offsets were within 0.38 eV, but 19 missed by over 1 eV, and the worst by 3.9 eV. Sorted afterwards, those with a face that is said to be made neutral by a partly filled plane, or with a warning of a field, did no better than predicting no change, and those with a gap of over 6 eV were about 1.2 eV off. The work and the dipole are unchecked. About a fifth of the library was added after this comparison: most of its magnets, ordered alloys and semimetals, every crystal of over 24 atoms, and those with Pr, Nd or a noble gas.", "properties": {"valence offset": {"bar": "missed, with a mean error in a change of 0.92 eV, against a bar of 0.35 and 1.76 for predicting no change", "least_change_taken_as_resolved": "0.95 eV"}, "conduction offset": {"bar": "missed, with a mean error in a change of 0.70 eV, against a bar of 0.35 and 1.42 for predicting no change", "least_change_taken_as_resolved": "0.95 eV"}}}, "warnings": ["Only those faces of La₂SiO₅ that have small cells were tried, so it may have one of lower energy.", "Only those faces of Mg₄Ta₂O₉ that have small cells were tried, so it may have one of lower energy.", "Nothing tests how far the two crystals would react in time, or whether this interface could be grown. Other faces, endings or oxygen contents can give very different values."], "caution": "Some of these results are doubtful; see the notes after them.", "substrate": {"formula": "La2SiO5", "space_group": "P2_1/c", "lattice_lengths_A": [9.279, 7.502, 7.012], "face": "(010)", "cells_in_the_ending": 1, "outer_planes_before_relaxing": "O, La₂O₂ at 0.8 Å, SiO at 1.3 Å, O at 1.6 Å", "on_the_relaxed_bare_face": "each element's outermost atom lies at a depth of 0.0 Å for O, 0.9 Å for La and 1.2 Å for Si", "hse06_gap_eV": 6.24, "r2scan_rvv10_gap_without_spin_orbit_coupling_eV": 5.07, "spin_orbit_coupling_included": true, "bare_ionisation_energy_eV": 6.88, "bare_electron_affinity_eV": 0.64}, "film": {"formula": "Mg4Ta2O9", "space_group": "P-3c1", "lattice_lengths_A": [5.135, 5.135, 13.96], "face": "(0001)", "cells_in_the_ending": 1, "outer_planes_before_relaxing": "Mg, O₃ at 1.0 Å, Ta at 1.8 Å, Mg at 2.4 Å", "on_the_relaxed_bare_face": "each element's outermost atom lies at a depth of 0.0 Å for Mg, 0.2 Å for O and 1.0 Å for Ta", "note": "The lattice lengths are the unstrained crystal's, and the bare levels the strained film's.", "hse06_gap_eV": 5.89, "r2scan_rvv10_gap_without_spin_orbit_coupling_eV": 4.82, "spin_orbit_coupling_included": true, "bare_ionisation_energy_eV": 7.23, "bare_electron_affinity_eV": 1.34}, "fit": "5 cells of Mg₄Ta₂O₉(0001) on 2 of La₂SiO₅(010), with [1-100] along [100], in 123.3 Å² and 385 atoms; the film is strained by +4.7% and +3.2% in the plane and −1.9% along its normal", "values": {"valence_offset_eV": -0.64, "conduction_offset_eV": -0.99, "work_of_separation_J_per_m2": 1.15, "shortest_distance_across_A": 1.87, "interface_dipole_eV": -0.29, "alignment": "staggered (type II), with the lower conduction edge in Mg₄Ta₂O₉ and the higher valence edge in La₂SiO₅"}, "standard_errors": {}, "definitions": {"valence_offset_eV": "The film's valence edge less the substrate's.", "conduction_offset_eV": "The film's conduction edge less the substrate's.", "work_of_separation_J_per_m2": "The energy to part the interface into two relaxed slabs, with the film still strained.", "shortest_distance_across_A": "The shortest distance between an atom of the substrate and one of the film.", "interface_dipole_eV": "How far joining raises the film's levels against the substrate's, from where a common vacuum level puts them."}, "search": ["the learned potential PET-MAD, with D3's dispersion, relaxed 32 placings, and has a work of separation of 1.25 J/m² for this one", "La₂SiO₅ ends, before relaxing and in one cell of its face, in O, La₂O₂ at 0.8 Å, SiO at 1.3 Å, O at 1.6 Å", "Mg₄Ta₂O₉ ends, before relaxing and in one cell of its face, in Mg, O₃ at 1.0 Å, Ta at 1.8 Å, Mg at 2.4 Å"], "other_endings": [], "bonding": "shortest distance across 1.87 Å (Mg–O, the film's atom first); contacts within 1.17 times their covalent radii and 0.7 Å of both atoms' shortest: Mg–O 3.2 per nm² at 1.87–2.08 Å, O–La 5.7 per nm² at 2.61–3.13 Å", "structure": {"cell_A": [[-2.962, 8.794, 0.0], [-14.023, 0.0, 0.0], [0.0, 0.0, 51.84]], "symbols": "O La O O La Si O O O O Si La O O La O O La O O La Si O O O O Si La O O La O O La O O La Si O O O O Si La O O La O O La O O La Si O O O O Si La O O La O O La O O La Si O O O O Si La O O La O O La O O La Si O O O O Si La O O La O O La O O La Si O O O O Si La O O La O O La O O La Si O O O O Si La O O La O O La O O La Si O O O O Si La O O La O O La O O La Si O O O O Si La O O La O Mg O O O Ta Mg O O O Mg Ta O O O Mg Mg O O O Ta Mg O O O Mg Ta O O O Mg Mg O O O Ta Mg O O O Mg Ta O O O Mg Mg O O O Ta Mg O O O Mg Ta O O O Mg Mg O O O Ta Mg O O O Mg Ta O O O Mg Mg O O O Ta Mg O O O Mg Ta O O O Mg Mg O O O Ta Mg O O O Mg Ta O O O Mg Mg O O O Ta Mg O O O Mg Ta O O O Mg Mg O O O Ta Mg O O O Mg Ta O O O Mg Mg O O O Ta Mg O O O Mg Ta O O O Mg Mg O O O Ta Mg O O O Mg Ta O O O Mg Mg O O O Ta Mg O O O Mg Ta O O O Mg Mg O O O Ta Mg O O O Mg Ta O O O Mg Mg O O O Ta Mg O O O Mg Ta O O O Mg Mg O O O Ta Mg O O O Mg Ta O O O Mg", "substrate_atoms": 160, "positions_from_the_learned_potential_A": [[-7.29, 3.74, 6.56], [-6.09, 5.48, 7.61], [-14.21, 1.08, 7.35], [-5.99, 7.81, 7.36], [-8.11, 8.63, 7.41], [-7.39, 2.65, 7.72], [-8.26, 6.3, 7.8], [-3.75, 5.42, 8.15], [-6.21, 3.13, 8.78], [-1.72, 2.62, 8.72], [-2.46, 6.11, 8.87], [-1.85, 0.14, 9.04], [-4.22, 0.94, 9.16], [-9.67, 7.7, 9.28], [-3.92, 3.39, 9.56], [-2.1, 5.21, 10.17], [-5.68, 5.25, 10.2], [-7.49, 3.4, 10.92], [-6.06, 7.77, 11.06], [-0.67, 1.0, 11.09], [-5.44, 0.08, 11.11], [-5.89, 6.2, 11.48], [-5.29, 2.57, 11.54], [-2.82, 3.19, 11.8], [-7.14, 5.59, 12.34], [-4.66, 6.22, 12.59], [-4.1, 2.63, 12.64], [-4.57, 8.69, 12.99], [-9.31, 7.8, 13.01], [-3.9, 1.05, 13.05], [-2.47, 5.37, 13.21], [-4.34, 3.58, 13.92], [-7.84, 3.58, 13.95], [-5.97, 5.37, 14.66], [-0.39, 1.05, 14.82], [-5.81, 7.8, 14.86], [-8.07, 8.69, 14.88], [-7.6, 2.63, 15.23], [-8.17, 6.22, 15.28], [-3.64, 5.59, 15.53], [-6.34, 3.2, 16.09], [-1.8, 2.58, 16.34], [-2.37, 6.17, 16.4], [-1.9, 0.1, 16.75], [-4.17, 0.99, 16.76], [-9.58, 7.74, 16.8], [-4.0, 3.42, 16.96], [-2.13, 5.21, 17.67], [-5.64, 5.21, 17.71], [-7.51, 3.42, 18.41], [-6.07, 7.74, 18.57], [-0.66, 0.99, 18.61], [-5.41, 0.1, 18.63], [-5.88, 6.17, 18.98], [-5.31, 2.58, 19.03], [-2.83, 3.2, 19.28], [-7.14, 5.57, 19.83], [-4.69, 6.21, 20.1], [-4.09, 2.59, 20.14], [-4.5, 8.74, 20.58], [-9.34, 7.82, 20.5], [-3.88, 1.02, 20.52], [-2.48, 5.42, 20.62], [-4.37, 3.49, 21.45], [-7.83, 3.69, 21.73], [-6.01, 5.41, 22.1], [-14.11, 1.23, 22.11], [-5.72, 7.79, 22.47], [-8.07, 8.75, 22.47], [-7.53, 2.7, 22.96], [-8.22, 6.29, 22.7], [-3.72, 5.6, 22.89], [-6.26, 3.29, 23.87], [-1.54, 2.25, 23.93], [-2.42, 6.21, 23.69], [-1.93, 0.0, 24.46], [-3.99, 1.05, 24.07], [-9.77, 7.77, 24.16], [-3.68, 3.27, 24.06], [-1.99, 4.99, 24.63], [-14.3, 3.74, 6.56], [-13.11, 5.48, 7.61], [-7.19, 1.08, 7.35], [-13.0, 7.81, 7.36], [-15.13, 8.63, 7.41], [-14.4, 2.65, 7.72], [-15.27, 6.3, 7.8], [-10.76, 5.42, 8.15], [-13.22, 3.13, 8.78], [-8.73, 2.62, 8.72], [-9.47, 6.11, 8.87], [-8.86, 0.14, 9.04], [-11.23, 0.94, 9.16], [-2.66, 7.7, 9.28], [-10.93, 3.39, 9.56], [-9.12, 5.21, 10.17], [-12.69, 5.25, 10.2], [-14.5, 3.4, 10.92], [-13.08, 7.77, 11.06], [-7.68, 1.0, 11.09], [-12.45, 0.08, 11.11], [-12.9, 6.2, 11.48], [-12.31, 2.57, 11.54], [-9.83, 3.19, 11.8], [-14.15, 5.59, 12.34], [-11.68, 6.22, 12.59], [-11.11, 2.63, 12.64], [-11.58, 8.69, 12.99], [-16.33, 7.8, 13.01], [-10.91, 1.05, 13.05], [-9.48, 5.37, 13.21], [-11.35, 3.58, 13.92], [-14.85, 3.58, 13.95], [-12.98, 5.37, 14.66], [-7.41, 1.05, 14.82], [-12.82, 7.8, 14.86], [-15.08, 8.69, 14.88], [-14.61, 2.63, 15.23], [-15.18, 6.22, 15.28], [-10.65, 5.59, 15.53], [-13.35, 3.2, 16.09], [-8.82, 2.58, 16.34], [-9.38, 6.17, 16.4], [-8.91, 0.1, 16.75], [-11.18, 0.99, 16.76], [-16.59, 7.74, 16.8], [-11.01, 3.42, 16.96], [-9.14, 5.21, 17.67], [-12.65, 5.21, 17.71], [-14.52, 3.42, 18.41], [-13.09, 7.74, 18.57], [-7.67, 0.99, 18.61], [-12.42, 0.1, 18.63], [-12.89, 6.17, 18.98], [-12.32, 2.58, 19.03], [-9.84, 3.2, 19.28], [-14.16, 5.56, 19.81], [-11.7, 6.23, 20.1], [-11.1, 2.6, 20.14], [-11.54, 8.74, 20.62], [-16.34, 7.8, 20.46], [-10.89, 1.03, 20.53], [-9.5, 5.4, 20.63], [-11.32, 3.52, 21.43], [-15.01, 3.69, 21.66], [-13.07, 5.43, 22.07], [-7.3, 1.18, 22.41], [-12.73, 7.91, 22.56], [-15.06, 8.77, 22.5], [-14.47, 2.67, 22.8], [-15.24, 6.37, 22.57], [-10.74, 5.67, 22.75], [-13.2, 3.44, 23.51], [-8.72, 2.51, 24.06], [-9.53, 6.26, 23.67], [-8.82, 0.16, 24.5], [-11.14, 1.05, 24.4], [-2.7, 7.73, 24.15], [-10.94, 3.41, 24.21], [-9.51, 5.24, 24.88], [-12.5, 3.94, 45.28], [-8.89, 6.96, 45.03], [-11.82, 7.35, 45.04], [-10.71, 4.57, 45.04], [-13.48, 6.88, 44.27], [-10.47, 6.29, 43.74], [-14.19, 3.11, 42.79], [-12.33, 5.87, 42.78], [-9.9, 8.15, 42.78], [-12.49, 3.96, 41.93], [-13.47, 6.88, 41.3], [-10.87, 4.42, 40.51], [-12.9, 2.32, 40.5], [-13.66, 5.13, 40.51], [-10.46, 6.3, 39.6], [-12.48, 3.97, 39.11], [-12.07, 5.84, 38.2], [-10.04, 7.94, 38.21], [-9.28, 5.14, 38.19], [-13.47, 6.9, 37.43], [-10.46, 6.3, 36.72], [-13.75, 5.41, 35.93], [-10.61, 4.38, 35.93], [-12.04, 7.39, 35.93], [-12.48, 3.96, 35.14], [-13.46, 6.9, 34.44], [-14.02, 3.32, 33.67], [-11.16, 2.94, 33.66], [-12.25, 5.62, 33.66], [-10.46, 6.3, 32.76], [-12.48, 3.96, 32.26], [-8.92, 6.94, 31.35], [-11.78, 7.33, 31.36], [-10.69, 4.64, 31.36], [-13.47, 6.88, 30.58], [-10.44, 6.3, 29.91], [-14.23, 3.08, 29.09], [-12.27, 5.88, 29.08], [-9.87, 8.2, 29.06], [-12.45, 3.91, 28.13], [-13.4, 6.82, 27.6], [-10.87, 4.24, 26.82], [-12.92, 2.21, 26.77], [-13.65, 5.11, 26.89], [-10.29, 6.13, 26.42], [-8.51, 0.42, 45.28], [-4.9, 3.44, 45.03], [-7.83, 3.83, 45.04], [-6.72, 1.05, 45.04], [-9.49, 3.36, 44.27], [-6.48, 2.77, 43.74], [-13.16, 8.38, 42.79], [-8.34, 2.35, 42.78], [-5.91, 4.64, 42.78], [-8.5, 0.44, 41.93], [-9.48, 3.36, 41.3], [-6.89, 0.9, 40.51], [-11.87, 7.6, 40.5], [-9.67, 1.61, 40.51], [-6.48, 2.79, 39.6], [-8.49, 0.45, 39.11], [-8.08, 2.33, 38.2], [-6.05, 4.43, 38.21], [-5.29, 1.62, 38.19], [-9.48, 3.38, 37.43], [-6.47, 2.79, 36.72], [-9.76, 1.89, 35.93], [-6.62, 0.86, 35.93], [-8.05, 3.88, 35.93], [-8.49, 0.45, 35.14], [-9.47, 3.38, 34.44], [-13.0, 8.6, 33.67], [-10.13, 8.21, 33.66], [-8.26, 2.11, 33.66], [-6.47, 2.79, 32.76], [-8.49, 0.44, 32.26], [-4.93, 3.42, 31.35], [-7.79, 3.81, 31.36], [-6.7, 1.12, 31.36], [-9.5, 3.36, 30.59], [-6.48, 2.79, 29.87], [-13.13, 8.36, 29.07], [-8.34, 2.31, 29.11], [-5.89, 4.63, 29.05], [-8.5, 0.43, 28.22], [-9.44, 3.26, 27.63], [-6.82, 1.0, 26.61], [-11.83, 7.45, 26.66], [-9.71, 1.54, 26.82], [-6.58, 2.91, 25.86], [-3.49, 2.18, 45.28], [-13.9, 5.2, 45.03], [-2.81, 5.59, 45.04], [-1.7, 2.81, 45.04], [-4.47, 5.12, 44.27], [-15.48, 4.53, 43.74], [-5.18, 1.35, 42.79], [-3.32, 4.11, 42.78], [-14.92, 6.4, 42.78], [-3.48, 2.2, 41.93], [-4.46, 5.12, 41.3], [-1.87, 2.66, 40.51], [-3.89, 0.56, 40.5], [-4.66, 3.37, 40.51], [-15.48, 4.54, 39.6], [-3.47, 2.21, 39.11], [-3.06, 4.08, 38.2], [-15.06, 6.18, 38.21], [-14.3, 3.38, 38.19], [-4.46, 5.14, 37.43], [-15.47, 4.55, 36.72], [-4.75, 3.65, 35.93], [-1.6, 2.62, 35.93], [-3.03, 5.63, 35.93], [-3.48, 2.21, 35.14], [-4.45, 5.14, 34.44], [-5.02, 1.56, 33.67], [-2.15, 1.18, 33.66], [-3.25, 3.87, 33.66], [-15.48, 4.55, 32.76], [-3.47, 2.2, 32.26], [-13.94, 5.18, 31.35], [-2.78, 5.57, 31.36], [-1.68, 2.88, 31.36], [-4.47, 5.11, 30.55], [-15.48, 4.55, 29.9], [-5.22, 1.39, 29.04], [-3.37, 4.13, 29.08], [-14.87, 6.37, 29.1], [-3.47, 2.2, 28.14], [-4.51, 5.12, 27.54], [-1.85, 2.74, 26.87], [-3.83, 0.52, 26.87], [-4.73, 3.53, 26.5], [-15.45, 4.61, 26.38], [-7.48, 5.69, 45.28], [-3.87, 8.72, 45.03], [-3.84, 0.32, 45.04], [-5.69, 6.32, 45.04], [-8.46, 8.64, 44.27], [-5.45, 8.05, 43.74], [-9.17, 4.87, 42.79], [-7.31, 7.63, 42.78], [-1.92, 1.12, 42.78], [-7.47, 5.72, 41.93], [-8.45, 8.64, 41.3], [-5.86, 6.18, 40.51], [-7.88, 4.08, 40.5], [-8.64, 6.89, 40.51], [-5.45, 8.06, 39.6], [-7.46, 5.72, 39.11], [-7.05, 7.6, 38.2], [-2.06, 0.91, 38.21], [-4.26, 6.9, 38.19], [-8.45, 8.66, 37.43], [-5.44, 8.06, 36.72], [-8.74, 7.16, 35.93], [-5.59, 6.13, 35.93], [-4.06, 0.36, 35.93], [-7.47, 5.72, 35.14], [-8.44, 8.66, 34.44], [-9.01, 5.08, 33.67], [-6.14, 4.69, 33.66], [-7.24, 7.38, 33.66], [-5.45, 8.06, 32.76], [-7.46, 5.71, 32.26], [-3.9, 8.7, 31.35], [-3.8, 0.29, 31.36], [-5.67, 6.4, 31.36], [-8.46, 8.65, 30.54], [-5.45, 8.06, 30.16], [-9.21, 4.84, 29.06], [-7.17, 7.72, 29.05], [-1.95, 1.01, 29.06], [-7.5, 5.71, 28.08], [-8.47, 8.77, 27.52], [-5.8, 6.27, 26.81], [-7.88, 3.96, 26.88], [-8.66, 7.0, 26.97], [-5.49, 8.03, 27.66], [-16.49, 7.45, 45.28], [-9.91, 1.68, 45.03], [-12.85, 2.07, 45.04], [-14.7, 8.08, 45.04], [-14.5, 1.6, 44.27], [-11.49, 1.01, 43.74], [-4.15, 6.62, 42.79], [-13.35, 0.59, 42.78], [-10.93, 2.88, 42.78], [-16.48, 7.48, 41.93], [-14.49, 1.6, 41.3], [-14.86, 7.94, 40.51], [-2.87, 5.84, 40.5], [-3.63, 8.64, 40.51], [-11.49, 1.03, 39.6], [-16.47, 7.48, 39.11], [-13.1, 0.57, 38.2], [-11.07, 2.67, 38.21], [-13.27, 8.66, 38.19], [-14.49, 1.63, 37.43], [-11.48, 1.03, 36.72], [-0.76, 0.13, 35.93], [-14.6, 7.89, 35.93], [-13.07, 2.12, 35.93], [-16.47, 7.48, 35.14], [-14.49, 1.62, 34.44], [-3.99, 6.84, 33.67], [-15.15, 6.45, 33.66], [-13.28, 0.35, 33.66], [-11.49, 1.03, 32.76], [-16.47, 7.47, 32.26], [-9.95, 1.66, 31.35], [-12.81, 2.05, 31.36], [-14.68, 8.15, 31.36], [-14.49, 1.61, 30.57], [-11.47, 1.0, 29.89], [-4.29, 6.76, 29.04], [-13.36, 0.61, 29.07], [-10.92, 2.83, 29.11], [-16.45, 7.45, 28.15], [-14.5, 1.64, 27.59], [-14.79, 7.86, 26.87], [-2.87, 5.8, 27.02], [-3.82, 8.75, 26.8], [-11.58, 0.88, 26.28]], "relaxed_positions_A": [[-7.29, 3.74, 6.56], [-6.09, 5.48, 7.61], [-14.21, 1.08, 7.35], [-5.99, 7.81, 7.36], [-8.11, 8.63, 7.41], [-7.39, 2.65, 7.72], [-8.26, 6.3, 7.8], [-3.75, 5.42, 8.15], [-6.21, 3.13, 8.78], [-1.72, 2.62, 8.72], [-2.46, 6.11, 8.87], [-1.85, 0.14, 9.04], [-4.22, 0.94, 9.16], [-9.67, 7.7, 9.28], [-3.92, 3.39, 9.56], [-2.1, 5.21, 10.17], [-5.68, 5.25, 10.2], [-7.49, 3.4, 10.92], [-6.06, 7.77, 11.06], [-0.67, 1.0, 11.09], [-5.44, 0.08, 11.11], [-5.89, 6.2, 11.48], [-5.29, 2.57, 11.54], [-2.82, 3.19, 11.8], [-7.14, 5.59, 12.34], [-4.66, 6.22, 12.59], [-4.1, 2.63, 12.64], [-4.57, 8.69, 12.99], [-9.31, 7.8, 13.01], [-3.9, 1.05, 13.05], [-2.47, 5.37, 13.21], [-4.34, 3.58, 13.92], [-7.84, 3.58, 13.95], [-5.97, 5.37, 14.66], [-0.39, 1.05, 14.82], [-5.81, 7.8, 14.86], [-8.07, 8.69, 14.88], [-7.6, 2.63, 15.23], [-8.17, 6.22, 15.28], [-3.64, 5.59, 15.53], [-6.34, 3.2, 16.09], [-1.8, 2.58, 16.34], [-2.37, 6.17, 16.4], [-1.9, 0.1, 16.75], [-4.17, 0.99, 16.76], [-9.58, 7.74, 16.8], [-4.0, 3.42, 16.96], [-2.13, 5.21, 17.67], [-5.64, 5.21, 17.71], [-7.51, 3.42, 18.41], [-6.07, 7.74, 18.57], [-0.66, 0.99, 18.61], [-5.41, 0.1, 18.63], [-5.88, 6.17, 18.98], [-5.31, 2.58, 19.03], [-2.83, 3.2, 19.28], [-7.14, 5.56, 19.83], [-4.69, 6.22, 20.11], [-4.09, 2.59, 20.14], [-4.52, 8.74, 20.57], [-9.34, 7.82, 20.5], [-3.88, 1.02, 20.54], [-2.49, 5.42, 20.62], [-4.36, 3.5, 21.45], [-7.84, 3.68, 21.7], [-6.02, 5.41, 22.09], [-14.16, 1.21, 22.17], [-5.74, 7.78, 22.49], [-8.07, 8.73, 22.47], [-7.52, 2.7, 22.94], [-8.23, 6.28, 22.71], [-3.72, 5.62, 22.89], [-6.26, 3.31, 23.84], [-1.54, 2.29, 23.99], [-2.43, 6.22, 23.7], [-1.92, 0.03, 24.44], [-3.98, 1.07, 24.05], [-9.77, 7.76, 24.18], [-3.69, 3.27, 24.02], [-2.03, 5.0, 24.65], [-14.3, 3.74, 6.56], [-13.11, 5.48, 7.61], [-7.19, 1.08, 7.35], [-13.0, 7.81, 7.36], [-15.13, 8.63, 7.41], [-14.4, 2.65, 7.72], [-15.27, 6.3, 7.8], [-10.76, 5.42, 8.15], [-13.22, 3.13, 8.78], [-8.73, 2.62, 8.72], [-9.47, 6.11, 8.87], [-8.86, 0.14, 9.04], [-11.23, 0.94, 9.16], [-2.66, 7.7, 9.28], [-10.93, 3.39, 9.56], [-9.12, 5.21, 10.17], [-12.69, 5.25, 10.2], [-14.5, 3.4, 10.92], [-13.08, 7.77, 11.06], [-7.68, 1.0, 11.09], [-12.45, 0.08, 11.11], [-12.9, 6.2, 11.48], [-12.31, 2.57, 11.54], [-9.83, 3.19, 11.8], [-14.15, 5.59, 12.34], [-11.68, 6.22, 12.59], [-11.11, 2.63, 12.64], [-11.58, 8.69, 12.99], [-16.33, 7.8, 13.01], [-10.91, 1.05, 13.05], [-9.48, 5.37, 13.21], [-11.35, 3.58, 13.92], [-14.85, 3.58, 13.95], [-12.98, 5.37, 14.66], [-7.41, 1.05, 14.82], [-12.82, 7.8, 14.86], [-15.08, 8.69, 14.88], [-14.61, 2.63, 15.23], [-15.18, 6.22, 15.28], [-10.65, 5.59, 15.53], [-13.35, 3.2, 16.09], [-8.82, 2.58, 16.34], [-9.38, 6.17, 16.4], [-8.91, 0.1, 16.75], [-11.18, 0.99, 16.76], [-16.59, 7.74, 16.8], [-11.01, 3.42, 16.96], [-9.14, 5.21, 17.67], [-12.65, 5.21, 17.71], [-14.52, 3.42, 18.41], [-13.09, 7.74, 18.57], [-7.67, 0.99, 18.61], [-12.42, 0.1, 18.63], [-12.89, 6.17, 18.98], [-12.32, 2.58, 19.03], [-9.84, 3.2, 19.28], [-14.16, 5.55, 19.82], [-11.71, 6.23, 20.11], [-11.1, 2.59, 20.14], [-11.54, 8.73, 20.6], [-16.34, 7.82, 20.47], [-10.89, 1.03, 20.55], [-9.5, 5.39, 20.63], [-11.3, 3.52, 21.44], [-15.04, 3.68, 21.67], [-13.08, 5.43, 22.06], [-7.3, 1.16, 22.41], [-12.74, 7.91, 22.58], [-15.07, 8.76, 22.5], [-14.48, 2.68, 22.83], [-15.24, 6.37, 22.59], [-10.76, 5.66, 22.77], [-13.2, 3.45, 23.51], [-8.71, 2.51, 24.06], [-9.53, 6.25, 23.68], [-8.82, 0.17, 24.5], [-11.13, 1.06, 24.39], [-2.71, 7.73, 24.17], [-10.93, 3.4, 24.18], [-9.51, 5.23, 24.9], [-12.5, 3.93, 45.3], [-8.89, 6.95, 45.05], [-11.82, 7.35, 45.06], [-10.71, 4.56, 45.06], [-13.48, 6.87, 44.29], [-10.47, 6.29, 43.76], [-14.19, 3.1, 42.81], [-12.33, 5.86, 42.8], [-9.9, 8.15, 42.8], [-12.49, 3.95, 41.95], [-13.47, 6.88, 41.32], [-10.88, 4.42, 40.53], [-12.9, 2.32, 40.52], [-13.67, 5.12, 40.53], [-10.47, 6.3, 39.62], [-12.48, 3.96, 39.12], [-12.07, 5.84, 38.22], [-10.04, 7.94, 38.23], [-9.29, 5.13, 38.21], [-13.47, 6.9, 37.45], [-10.46, 6.3, 36.74], [-13.76, 5.4, 35.95], [-10.61, 4.37, 35.95], [-12.04, 7.39, 35.95], [-12.49, 3.96, 35.16], [-13.46, 6.89, 34.45], [-14.03, 3.32, 33.69], [-11.16, 2.93, 33.67], [-12.26, 5.62, 33.68], [-10.47, 6.3, 32.78], [-12.48, 3.95, 32.28], [-8.92, 6.93, 31.37], [-11.79, 7.32, 31.38], [-10.69, 4.63, 31.37], [-13.48, 6.87, 30.59], [-10.44, 6.29, 29.92], [-14.23, 3.08, 29.11], [-12.28, 5.88, 29.09], [-9.87, 8.19, 29.08], [-12.45, 3.91, 28.14], [-13.41, 6.83, 27.61], [-10.87, 4.25, 26.84], [-12.91, 2.21, 26.8], [-13.67, 5.11, 26.9], [-10.29, 6.14, 26.43], [-8.51, 0.41, 45.3], [-4.9, 3.44, 45.05], [-7.83, 3.83, 45.06], [-6.73, 1.04, 45.06], [-9.49, 3.35, 44.29], [-6.48, 2.77, 43.76], [-13.16, 8.38, 42.81], [-8.34, 2.35, 42.8], [-5.91, 4.63, 42.8], [-8.5, 0.44, 41.95], [-9.48, 3.36, 41.32], [-6.89, 0.9, 40.53], [-11.88, 7.59, 40.52], [-9.68, 1.6, 40.53], [-6.48, 2.78, 39.62], [-8.49, 0.44, 39.12], [-8.08, 2.32, 38.22], [-6.06, 4.42, 38.23], [-5.3, 1.62, 38.21], [-9.48, 3.38, 37.45], [-6.47, 2.78, 36.74], [-9.77, 1.88, 35.95], [-6.62, 0.85, 35.95], [-8.05, 3.87, 35.95], [-8.5, 0.44, 35.16], [-9.47, 3.37, 34.45], [-13.0, 8.59, 33.69], [-10.14, 8.21, 33.67], [-8.27, 2.1, 33.68], [-6.48, 2.78, 32.78], [-8.49, 0.43, 32.28], [-4.93, 3.42, 31.37], [-7.8, 3.8, 31.38], [-6.7, 1.11, 31.37], [-9.5, 3.36, 30.6], [-6.49, 2.79, 29.89], [-13.13, 8.35, 29.09], [-8.35, 2.3, 29.13], [-5.9, 4.62, 29.07], [-8.51, 0.43, 28.21], [-9.44, 3.26, 27.64], [-6.83, 1.01, 26.61], [-11.84, 7.44, 26.66], [-9.72, 1.54, 26.83], [-6.59, 2.92, 25.86], [-3.49, 2.17, 45.3], [-13.91, 5.19, 45.05], [-2.82, 5.59, 45.06], [-1.71, 2.8, 45.06], [-4.47, 5.11, 44.29], [-15.49, 4.53, 43.76], [-5.19, 1.34, 42.81], [-3.32, 4.1, 42.8], [-14.92, 6.39, 42.8], [-3.49, 2.2, 41.95], [-4.46, 5.12, 41.32], [-1.87, 2.66, 40.53], [-3.9, 0.56, 40.52], [-4.66, 3.36, 40.53], [-15.49, 4.54, 39.62], [-3.47, 2.2, 39.12], [-3.06, 4.08, 38.22], [-15.06, 6.18, 38.23], [-14.3, 3.38, 38.21], [-4.46, 5.14, 37.45], [-15.48, 4.54, 36.74], [-4.75, 3.64, 35.95], [-1.61, 2.61, 35.95], [-3.04, 5.63, 35.95], [-3.48, 2.2, 35.16], [-4.45, 5.13, 34.45], [-5.02, 1.56, 33.69], [-2.16, 1.17, 33.67], [-3.25, 3.86, 33.68], [-15.48, 4.54, 32.78], [-3.48, 2.19, 32.28], [-13.94, 5.18, 31.37], [-2.78, 5.56, 31.38], [-1.69, 2.87, 31.37], [-4.47, 5.11, 30.57], [-15.49, 4.54, 29.91], [-5.22, 1.38, 29.05], [-3.38, 4.12, 29.1], [-14.87, 6.37, 29.12], [-3.46, 2.19, 28.15], [-4.52, 5.1, 27.56], [-1.85, 2.73, 26.91], [-3.82, 0.5, 26.88], [-4.74, 3.53, 26.49], [-15.46, 4.59, 26.38], [-7.48, 5.69, 45.3], [-3.87, 8.71, 45.05], [-3.84, 0.31, 45.06], [-5.7, 6.32, 45.06], [-8.46, 8.63, 44.29], [-5.45, 8.04, 43.76], [-9.18, 4.86, 42.81], [-7.31, 7.62, 42.8], [-1.92, 1.11, 42.8], [-7.48, 5.71, 41.95], [-8.45, 8.63, 41.32], [-5.86, 6.17, 40.53], [-7.89, 4.07, 40.52], [-8.65, 6.88, 40.53], [-5.45, 8.06, 39.62], [-7.46, 5.72, 39.12], [-7.05, 7.6, 38.22], [-2.07, 0.9, 38.23], [-4.27, 6.89, 38.21], [-8.45, 8.66, 37.45], [-5.44, 8.06, 36.74], [-8.74, 7.16, 35.95], [-5.59, 6.13, 35.95], [-4.07, 0.35, 35.95], [-7.47, 5.72, 35.16], [-8.44, 8.65, 34.45], [-9.01, 5.08, 33.69], [-6.15, 4.69, 33.67], [-7.24, 7.38, 33.68], [-5.45, 8.06, 32.78], [-7.47, 5.71, 32.28], [-3.91, 8.69, 31.37], [-3.81, 0.29, 31.38], [-5.68, 6.39, 31.37], [-8.46, 8.64, 30.55], [-5.45, 8.06, 30.18], [-9.21, 4.83, 29.08], [-7.18, 7.72, 29.08], [-1.95, 1.01, 29.08], [-7.5, 5.71, 28.09], [-8.48, 8.78, 27.52], [-5.8, 6.27, 26.83], [-7.88, 3.96, 26.9], [-8.67, 7.0, 27.0], [-5.49, 8.02, 27.67], [-16.49, 7.45, 45.3], [-9.92, 1.68, 45.05], [-12.85, 2.07, 45.06], [-14.7, 8.08, 45.06], [-14.51, 1.6, 44.29], [-11.5, 1.01, 43.76], [-4.16, 6.62, 42.81], [-13.36, 0.59, 42.8], [-10.93, 2.87, 42.8], [-16.48, 7.47, 41.95], [-14.5, 1.6, 41.32], [-14.87, 7.93, 40.53], [-2.87, 5.83, 40.52], [-3.63, 8.64, 40.53], [-11.5, 1.02, 39.62], [-16.47, 7.48, 39.12], [-13.1, 0.56, 38.22], [-11.07, 2.66, 38.23], [-13.27, 8.65, 38.21], [-14.5, 1.62, 37.45], [-11.49, 1.02, 36.74], [-0.76, 0.12, 35.95], [-14.6, 7.89, 35.95], [-13.07, 2.11, 35.95], [-16.48, 7.48, 35.16], [-14.49, 1.62, 34.45], [-3.99, 6.84, 33.69], [-15.15, 6.45, 33.67], [-13.28, 0.34, 33.68], [-11.49, 1.02, 32.78], [-16.47, 7.47, 32.28], [-9.95, 1.66, 31.37], [-12.81, 2.05, 31.38], [-14.68, 8.15, 31.37], [-14.49, 1.6, 30.59], [-11.47, 0.99, 29.9], [-4.29, 6.74, 29.07], [-13.36, 0.61, 29.09], [-10.92, 2.83, 29.13], [-16.46, 7.45, 28.14], [-14.5, 1.64, 27.61], [-14.79, 7.86, 26.88], [-2.87, 5.78, 27.05], [-3.82, 8.74, 26.82], [-11.59, 0.88, 26.27]], "largest_force_eV_per_A": 0.01}, "notes_on_the_results": {"warnings": ["In the slab of Mg₄Ta₂O₉, the elements' potentials have shifted from the bulk's by amounts that differ by 0.34 eV, and their mean places its edges.", "The joined cell has rearranged, moving an atom of Mg in Mg₄Ta₂O₉ by 1.7 Å, and another search could end elsewhere."]}, "run_times": ["structure search with the learned potential PET-MAD and D3 (385 atoms): 991 s on 16 vCPUs (AMD EPYC).", "r²SCAN+rVV10 potentials and edges of a bulk crystal in our DFT code, 2 runs (30 to 32 atoms): 8 to 19 s each on 16 vCPUs (AMD EPYC, Intel Xeon).", "HSE06 band edges of a bulk crystal in our DFT code, 2 runs (30 to 32 atoms): 12 to 26 s each on 60 vCPUs (AMD EPYC).", "r²SCAN+rVV10 relaxation of a slab in our DFT code, 3 runs (160 to 385 atoms): 175 to 1,965 s each on 16 vCPUs (AMD EPYC, Intel Xeon).", "r²SCAN+rVV10 single point of a slab in our DFT code (385 atoms): 512 s on 60 vCPUs (Intel Xeon).", "r²SCAN+rVV10 single point of a slab in our DFT code, 2 runs (160 to 225 atoms): 195 to 322 s each on 16 vCPUs (Intel Xeon)."]}